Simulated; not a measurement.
{"material": "amorphous Al₅₀Ta₃₃Si₁₀Sr₇ oxide", "family": "silicate, aluminate and oxynitride glasses", "design": {"Al": 50, "Mg": 0, "Sr": 7, "La": 0, "Y": 0, "Sc": 0, "Ta": 33, "Ti": 0, "nitrogen": 0}, "nominal_atomic_percent": {"Al": 17.57, "Ta": 11.6, "Si": 3.52, "Sr": 2.46, "O": 64.85}, "method": "One small cell of this glass, which a learned potential quenched from the melt. r²SCAN in the DFT code relaxed the atoms without spin, in a cell whose volume the potential had set, and HSE06 was run on the result. A gap lies between a cell's highest filled and lowest empty levels at Γ, so tail and defect states count. The formation energy is from the elements' crystals and O₂ and N₂ molecules, with no correction. The quench is many orders of magnitude faster than any real melt's, and the glass has no hydrogen or pores, so a deposited film may be denser or lighter. This composition may crystallise or unmix when it is really melted.", "check_against_measurements": "None of these values has been checked against measurements.", "atoms_in_the_cell": {"Al": 13, "O": 50, "Si": 3, "Sr": 2, "Ta": 9}, "shows_crystalline_order": false, "formation_energy_ev_per_atom": -3.045, "r2scan_gap_ev": 3.442, "hse06_gap_ev": 4.57, "relaxation": {"converged": true, "steps": 6, "energy_change_ev": -0.243, "largest_force_left_ev_per_angstrom": 0.052}, "structure_from_the_learned_potential": {"cubic_cell_side_angstrom": 10.195, "positions_angstrom": {"Al": [[7.867, 1.158, 5.17], [5.225, 3.6, 1.118], [6.982, 3.551, 7.029], [8.002, 5.783, 4.894], [5.935, 0.646, 7.658], [9.474, 0.065, 7.416], [7.585, 2.122, 9.694], [1.6, 9.78, 2.845], [1.833, 8.645, 8.158], [7.356, 7.849, 7.048], [7.699, 5.429, 9.266], [4.763, 8.149, 8.656], [3.696, 1.02, 5.75]], "O": [[9.522, 1.008, 5.907], [1.972, 1.144, 5.994], [7.181, 6.429, 7.994], [9.058, 8.756, 10.129], [1.902, 8.124, 6.478], [10.155, 4.241, 7.934], [0.889, 2.152, 9.969], [1.776, 5.091, 0.725], [0.506, 3.141, 5.061], [6.97, 1.779, 6.593], [1.075, 7.481, 9.21], [0.658, 0.755, 3.702], [8.783, 8.761, 7.144], [4.279, 7.175, 4.806], [4.753, 3.946, 9.662], [0.212, 7.191, 1.519], [5.3, 4.119, 6.912], [2.374, 3.835, 8.636], [2.008, 5.614, 3.674], [7.192, 9.775, 4.981], [8.773, 1.142, 8.635], [3.138, 0.181, 2.444], [7.899, 4.968, 3.309], [7.003, 7.216, 5.348], [9.712, 3.787, 1.223], [4.363, 9.638, 5.3], [0.761, 10.075, 8.407], [9.744, 6.135, 5.179], [6.766, 5.749, 0.512], [3.482, 7.226, 1.476], [2.032, 5.411, 6.26], [9.361, 5.872, 9.766], [8.131, 2.115, 3.733], [8.131, 4.378, 5.996], [5.99, 8.984, 7.582], [5.61, 10.195, 2.984], [0.943, 9.856, 1.212], [6.933, 3.133, 1.086], [4.797, 4.974, 2.083], [5.502, 8.025, 0.035], [6.194, 7.706, 2.767], [7.54, 3.679, 8.749], [3.374, 9.18, 8.743], [4.528, 2.095, 1.614], [4.15, 6.523, 8.283], [1.765, 8.142, 3.568], [4.188, 1.888, 4.289], [8.589, 1.304, 0.889], [4.379, 1.328, 7.32], [6.201, 1.072, 9.36]], "Si": [[4.366, 1.088, 2.901], [9.964, 7.378, 10.132], [0.71, 1.499, 5.101]], "Sr": [[3.368, 1.31, 9.583], [6.919, 9.659, 1.032]], "Ta": [[8.299, 3.404, 2.38], [10.064, 0.467, 10.165], [1.882, 6.474, 2.029], [5.402, 6.663, 1.436], [0.259, 4.682, 6.123], [2.47, 7.023, 5.075], [0.671, 4.061, 9.751], [5.745, 8.713, 4.442], [4.008, 4.679, 8.135]]}}, "structure_relaxed_by_dft": {"cubic_cell_side_angstrom": 10.195, "positions_angstrom": {"Al": [[7.867, 1.193, 5.171], [5.191, 3.623, 1.204], [6.959, 3.547, 7.041], [7.968, 5.786, 4.928], [5.923, 0.637, 7.67], [9.474, 0.056, 7.395], [7.588, 2.096, 9.677], [1.587, 9.771, 2.828], [1.855, 8.633, 8.138], [7.355, 7.853, 7.058], [7.696, 5.445, 9.286], [4.782, 8.144, 8.669], [3.708, 1.064, 5.773]], "O": [[9.525, 1.022, 5.896], [1.978, 1.175, 5.964], [7.177, 6.44, 8.016], [9.102, 8.749, 10.1], [1.964, 8.16, 6.444], [10.141, 4.225, 7.916], [0.887, 2.158, 9.97], [1.801, 5.021, 0.707], [0.478, 3.153, 4.992], [6.95, 1.771, 6.601], [1.097, 7.45, 9.156], [0.649, 0.747, 3.69], [8.796, 8.747, 7.117], [4.22, 7.22, 4.766], [4.746, 3.993, 9.734], [0.259, 7.182, 1.478], [5.276, 4.1, 6.975], [2.347, 3.852, 8.614], [2.001, 5.605, 3.638], [7.218, 9.792, 4.964], [8.769, 1.119, 8.619], [3.128, 0.179, 2.475], [7.917, 4.974, 3.315], [6.969, 7.215, 5.37], [9.677, 3.78, 1.173], [4.433, 9.68, 5.343], [0.762, 10.059, 8.387], [9.713, 6.124, 5.225], [6.805, 5.759, 0.564], [3.49, 7.22, 1.451], [1.996, 5.414, 6.23], [9.376, 5.866, 9.746], [8.107, 2.132, 3.715], [8.087, 4.361, 5.994], [6.003, 8.991, 7.604], [5.582, 10.181, 3.001], [0.957, 9.879, 1.188], [6.906, 3.122, 1.135], [4.787, 5.005, 2.138], [5.523, 8.017, 0.048], [6.236, 7.702, 2.766], [7.529, 3.677, 8.769], [3.385, 9.165, 8.755], [4.525, 2.088, 1.635], [4.139, 6.518, 8.294], [1.765, 8.116, 3.507], [4.191, 1.903, 4.304], [8.602, 1.293, 0.856], [4.361, 1.33, 7.359], [6.189, 1.062, 9.378]], "Si": [[4.345, 1.098, 2.923], [10.004, 7.366, 10.099], [0.707, 1.514, 5.078]], "Sr": [[3.367, 1.273, 9.617], [6.96, 9.623, 1.07]], "Ta": [[8.287, 3.431, 2.377], [10.057, 0.439, 10.132], [1.915, 6.438, 2.002], [5.421, 6.668, 1.45], [0.266, 4.667, 6.107], [2.436, 7.051, 5.032], [0.686, 4.042, 9.722], [5.753, 8.759, 4.442], [4.016, 4.688, 8.196]]}}, "run_times": ["a learned potential's quench at 7 K/ps in LAMMPS, 4 melts to a run, 4 runs (398 atoms): 4,115 to 4,200 s each on 4 vCPUs (AMD EPYC).", "a learned potential's quench of 6 small cells in LAMMPS (77 atoms): 249 s on 4 vCPUs (AMD EPYC).", "r²SCAN relaxation, 6 runs (77 to 82 atoms): 47 to 96 s each on 16 vCPUs (AMD EPYC, Intel Xeon).", "r²SCAN single point, 6 runs (77 to 82 atoms): 8 to 11 s each on 16 vCPUs (AMD EPYC, Intel Xeon).", "HSE06 single point, 6 runs (77 to 82 atoms): 17 to 42 s each on 16 vCPUs (AMD EPYC, Intel Xeon)."]}